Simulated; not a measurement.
{"material": "amorphous Al₅₆Si₄₄ oxide", "family": "silicate, aluminate and oxynitride glasses", "design": {"Al": 56, "Mg": 0, "Sr": 0, "La": 0, "Y": 0, "Sc": 0, "Ta": 0, "Ti": 0, "nitrogen": 0}, "nominal_atomic_percent": {"Al": 20.59, "Si": 16.18, "O": 63.23}, "method": "One small cell of this glass, which a learned potential quenched from the melt. r²SCAN in the DFT code relaxed the atoms without spin, in a cell whose volume the potential had set, and HSE06 was run on the result. A gap lies between a cell's highest filled and lowest empty levels at Γ, so tail and defect states count. The formation energy is from the elements' crystals and O₂ and N₂ molecules, with no correction. The quench is many orders of magnitude faster than any real melt's, and the glass has no hydrogen or pores, so a deposited film may be denser or lighter. This composition may crystallise or unmix when it is really melted.", "check_against_measurements": "None of these values has been checked against measurements.", "atoms_in_the_cell": {"Al": 16, "O": 50, "Si": 13}, "shows_crystalline_order": false, "formation_energy_ev_per_atom": -2.996, "r2scan_gap_ev": 4.466, "hse06_gap_ev": 5.578, "relaxation": {"converged": true, "steps": 7, "energy_change_ev": -0.15, "largest_force_left_ev_per_angstrom": 0.026}, "structure_from_the_learned_potential": {"cubic_cell_side_angstrom": 10.152, "positions_angstrom": {"Al": [[0.105, 0.757, 4.976], [2.535, 5.779, 3.19], [0.037, 5.813, 4.169], [2.688, 3.762, 8.023], [7.088, 9.678, 4.888], [7.671, 9.518, 2.129], [6.667, 2.512, 1.252], [6.95, 2.586, 6.308], [8.757, 9.625, 6.904], [6.493, 7.391, 7.097], [0.834, 3.238, 9.967], [1.5, 8.803, 6.785], [0.933, 2.831, 3.314], [1.107, 1.505, 7.964], [7.765, 2.184, 3.71], [5.5, 7.302, 3.002]], "O": [[6.902, 1.29, 5.01], [8.097, 6.375, 0.254], [7.259, 1.092, 2.334], [5.088, 3.143, 0.89], [3.211, 0.432, 3.016], [7.283, 3.564, 2.576], [10.124, 4.568, 0.503], [10.0, 6.112, 8.535], [6.002, 5.77, 3.559], [9.539, 2.058, 3.887], [0.129, 0.767, 6.733], [8.209, 2.575, 7.489], [10.104, 1.689, 9.434], [7.952, 6.474, 6.873], [1.346, 9.385, 1.778], [3.371, 5.032, 7.176], [1.719, 1.815, 4.582], [1.086, 4.519, 3.61], [5.098, 6.879, 6.27], [7.606, 2.254, 10.03], [1.894, 9.826, 8.269], [3.164, 4.477, 2.19], [8.599, 5.642, 3.585], [1.613, 9.6, 5.106], [2.7, 3.564, 9.867], [3.581, 8.23, 9.904], [6.249, 7.49, 8.803], [0.999, 3.354, 8.132], [9.163, 8.734, 2.564], [3.031, 0.56, 0.305], [0.363, 7.238, 0.686], [2.888, 2.025, 7.494], [7.037, 8.956, 6.456], [9.954, 8.267, 7.08], [2.634, 7.561, 6.867], [7.432, 9.03, 0.517], [7.294, 3.727, 4.969], [4.133, 5.609, 0.083], [8.273, 0.156, 8.409], [6.465, 8.786, 3.436], [0.185, 6.009, 5.86], [3.988, 0.58, 5.6], [1.012, 7.005, 3.16], [5.781, 7.291, 1.157], [4.433, 0.057, 8.229], [8.871, 9.803, 5.035], [1.383, 2.021, 1.768], [3.74, 7.141, 2.319], [3.197, 6.078, 4.728], [5.413, 2.326, 7.052]], "Si": [[4.174, 7.078, 0.705], [7.256, 4.807, 3.709], [9.518, 6.619, 7.076], [7.016, 7.582, 0.021], [2.755, 0.533, 4.567], [8.475, 1.682, 8.834], [9.679, 6.028, 10.12], [2.211, 0.581, 1.698], [3.842, 4.135, 0.793], [3.253, 9.676, 9.222], [3.563, 6.372, 6.259], [4.273, 1.227, 7.095], [0.388, 8.104, 2.066]]}}, "structure_relaxed_by_dft": {"cubic_cell_side_angstrom": 10.152, "positions_angstrom": {"Al": [[0.118, 0.737, 4.993], [2.513, 5.75, 3.196], [0.012, 5.782, 4.172], [2.741, 3.789, 7.934], [7.108, 9.666, 4.9], [7.655, 9.524, 2.11], [6.643, 2.527, 1.218], [6.951, 2.576, 6.286], [8.776, 9.633, 6.931], [6.469, 7.429, 7.095], [0.75, 3.454, 9.702], [1.498, 8.783, 6.842], [0.975, 2.794, 3.375], [1.134, 1.542, 7.926], [7.77, 2.19, 3.691], [5.489, 7.295, 3.005]], "O": [[6.913, 1.283, 4.985], [8.072, 6.445, 0.176], [7.261, 1.103, 2.307], [5.033, 3.119, 0.858], [3.29, 0.335, 3.11], [7.277, 3.566, 2.555], [10.072, 4.638, 0.462], [10.013, 6.099, 8.51], [5.968, 5.749, 3.54], [9.549, 2.046, 3.914], [0.147, 0.742, 6.749], [8.222, 2.576, 7.451], [10.123, 1.837, 9.365], [7.925, 6.492, 6.904], [1.404, 9.321, 1.849], [3.524, 5.044, 7.156], [1.745, 1.761, 4.654], [1.081, 4.489, 3.658], [5.106, 6.971, 6.168], [7.604, 2.313, 9.997], [1.906, 9.839, 8.316], [3.106, 4.456, 2.166], [8.574, 5.65, 3.576], [1.628, 9.549, 5.152], [2.627, 3.609, 9.804], [3.542, 8.189, 9.913], [6.169, 7.528, 8.795], [1.031, 3.43, 7.93], [9.151, 8.742, 2.535], [3.088, 0.514, 0.387], [0.338, 7.283, 0.656], [2.925, 2.014, 7.534], [7.041, 9.003, 6.495], [9.945, 8.259, 7.101], [2.644, 7.542, 6.919], [7.375, 9.062, 0.502], [7.28, 3.729, 4.951], [4.11, 5.591, 0.075], [8.324, 0.171, 8.445], [6.483, 8.778, 3.438], [0.166, 6.007, 5.855], [3.997, 0.499, 5.69], [0.973, 6.958, 3.135], [5.766, 7.284, 1.156], [4.463, 0.039, 8.307], [8.886, 9.79, 5.06], [1.47, 1.908, 1.934], [3.731, 7.11, 2.318], [3.152, 6.081, 4.737], [5.447, 2.272, 7.083]], "Si": [[4.169, 7.052, 0.711], [7.238, 4.805, 3.694], [9.497, 6.619, 7.064], [6.965, 7.619, 10.148], [2.774, 0.471, 4.639], [8.477, 1.716, 8.812], [9.642, 6.103, 10.083], [2.281, 0.514, 1.797], [3.781, 4.121, 0.768], [3.261, 9.659, 9.27], [3.59, 6.401, 6.248], [4.303, 1.189, 7.158], [0.378, 8.089, 2.067]]}}, "run_times": ["a learned potential's quench at 7 K/ps in LAMMPS, 4 melts to a run, 4 runs (397 to 400 atoms): 3,171 to 3,576 s each on 4 vCPUs (AMD EPYC).", "a learned potential's quench of 6 small cells in LAMMPS (79 atoms): 271 s on 4 vCPUs (Intel Xeon).", "r²SCAN relaxation, 6 runs (76 to 79 atoms): 15 to 21 s each on 16 vCPUs (AMD EPYC).", "r²SCAN single point, 6 runs (76 to 79 atoms): 4 to 7 s each on 16 vCPUs (AMD EPYC, Intel Xeon).", "HSE06 single point, 6 runs (76 to 79 atoms): 11 to 58 s each on 16 vCPUs (AMD EPYC, Intel Xeon)."]}